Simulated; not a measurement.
{"series": "Pairs of Zr on a site of Al with a defect on a site of O in α-Al2O3, at the charge 0", "what_changes": "the partner", "about": "These values are gathered from the members' own records, and the series may have further members that aren't given here. A pair of members is compared in the methods that have both. The methods disagree on it if two put it in opposite orders, each by more than any stated margin, and it's otherwise too close to tell if one is within that margin. Signs are counted likewise. A percentage is null where the mean size is within the margin. Agreement between methods doesn't show that they're right.", "quantities": [{"quantity": "the relaxation volume, in Å³", "methods_and_checks": ["Plane-wave PAW DFT, from supercells' stresses, with each method on its own lattice. Against measurements, and as a share of their mean size, HSE06 missed the volumes of 12 dopants in Si, Ge, GaAs and diamond by 20% on average, the pressure shifts of 16 levels in Si, Ge, GaAs and InP by 19%, and the traceless dipoles of 6 defects in Si and diamond by 26%, with every clear sign right. Most of those levels' shifts are largely the band's own. No other host was checked, and so no oxide or nitride."], "members": [{"member": "C on a site of O", "HSE06": 15.5, "DD-r²SCAN": 15.6, "r²SCAN": 15.7}, {"member": "Cl on a site of O", "HSE06": 24.3, "DD-r²SCAN": 24.3, "r²SCAN": 24.6}, {"member": "F on a site of O", "HSE06": 16.8, "DD-r²SCAN": 16.1, "r²SCAN": 16.9}, {"member": "N on a site of O", "HSE06": 12.2, "DD-r²SCAN": 12.3, "r²SCAN": 12.3}], "agreement": {"margin": 0.7, "all methods": {"on_each_member's_sign": {"agree": 4, "disagree": 0}, "on_each_pair's_order": {"agree": 5, "disagree": 0, "too_close_to_tell": 1}}, "DD-r²SCAN against HSE06": {"on_each_member's_sign": {"agree": 4, "disagree": 0}, "on_each_pair's_order": {"agree": 5, "disagree": 0, "too_close_to_tell": 1}, "mean_difference": -0.125, "mean_absolute_difference_as_percent_of_the_mean_size": 1.3, "mean_absolute_difference_in_changes_between_members_as_percent_of_their_mean_size": 6.6}, "r²SCAN against HSE06": {"on_each_member's_sign": {"agree": 4, "disagree": 0}, "on_each_pair's_order": {"agree": 6, "disagree": 0}, "mean_difference": 0.175, "mean_absolute_difference_as_percent_of_the_mean_size": 1.0, "mean_absolute_difference_in_changes_between_members_as_percent_of_their_mean_size": 1.9}}}]}